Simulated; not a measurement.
{"material": "R-3m LaCuO₂(11-20) on R3c LiTaO₃(11-20)", "family": "junctions of semiconductors and insulators", "design": {"substrate": "LiTaO3", "film": "LaCuO2", "fit": 1}, "method": "One abrupt interface between two stoichiometric slabs in vacuum, at 0 K, with the film strained to the substrate. Indices are on the axes of each space group's standard setting. Each crystal was relaxed beforehand in r²SCAN+rVV10 in VASP. The learned potential PET-MAD ranked its faces and endings, and with D3 chose the arrangement, and but for magnetic metals and some other magnets set the film's thinning and inner displacements and each slab's far face, which DFT holds as they are. r²SCAN+rVV10 in our DFT code (PAW, 480 eV, dipole correction) relaxed up to 6 Å on each side of the interface, and the same atoms of each slab alone, for up to three pairs of endings. The values are those of the pair with the highest work of separation less the cost of its two cuts, which is the potential's less what the bare slabs gain in DFT. Band edges are those of the unstrained bulk crystals in HSE06, plus any spin–orbit shift from r²SCAN in VASP, lined up by the atoms' potentials in each slab's middle, and followed to the interface along any field there.", "check_against_measurements": {"summary": "The valence offsets were compared with published measurements on 103 pairs, whatever face was measured, and the conduction offsets on 40, many of them derived from measured gaps. They were 0.91 and 0.93 eV off (root mean square). Half of the valence offsets were within 0.38 eV, but 19 missed by over 1 eV, and the worst by 3.9 eV. Sorted afterwards, those with a face that is said to be made neutral by a partly filled plane, or with a warning of a field, did no better than predicting no change, and those with a gap of over 6 eV were about 1.2 eV off. The work and the dipole are unchecked. About a fifth of the library was added after this comparison: most of its magnets, ordered alloys and semimetals, every crystal of over 24 atoms, and those with Pr, Nd or a noble gas.", "properties": {"valence offset": {"bar": "missed, with a mean error in a change of 0.92 eV, against a bar of 0.35 and 1.76 for predicting no change", "least_change_taken_as_resolved": "0.95 eV"}, "conduction offset": {"bar": "missed, with a mean error in a change of 0.70 eV, against a bar of 0.35 and 1.42 for predicting no change", "least_change_taken_as_resolved": "0.95 eV"}}}, "known_limit": "Our DFT code often warns that a k-mesh, which is shifted off Γ, lacks the crystal's symmetry. For 107 bulk crystals with that warning, the HSE06 gaps were within 0.1 eV of VASP's. Its effect on the slabs is untested.", "warnings": ["Nothing tests how far the two crystals would react in time, or whether this interface could be grown. Other faces, endings or oxygen contents can give very different values."], "caution": "Some of these results are doubtful; see the notes after them.", "substrate": {"formula": "LiTaO3", "space_group": "R3c", "lattice_lengths_A": [5.113, 5.113, 13.757], "face": "(11-20)", "cells_in_the_ending": 1, "outer_planes_before_relaxing": "O₂, O at 0.3 Å, Li₂Ta₂ at 1.0 Å, O₂ at 1.8 Å", "on_the_relaxed_bare_face": "each element's outermost atom lies at a depth of 0.0 Å for Li, 0.2 Å for O and 1.8 Å for Ta", "hse06_gap_eV": 5.24, "r2scan_rvv10_gap_without_spin_orbit_coupling_eV": 4.32, "spin_orbit_coupling_included": true, "bare_ionisation_energy_eV": 8.51, "bare_electron_affinity_eV": 3.26}, "film": {"formula": "LaCuO2", "space_group": "R-3m", "lattice_lengths_A": [3.832, 3.832, 16.906], "face": "(11-20)", "cells_in_the_ending": 1, "outer_planes_before_relaxing": "LaCuO₂, LaCuO₂ at 1.9 Å", "on_the_relaxed_bare_face": "each element's outermost atom lies at a depth of 0.0 Å for La, 0.1 Å for O and 0.2 Å for Cu", "note": "The lattice lengths are the unstrained crystal's, and the bare levels the strained film's.", "hse06_gap_eV": 3.82, "r2scan_rvv10_gap_without_spin_orbit_coupling_eV": 2.72, "spin_orbit_coupling_included": true, "bare_ionisation_energy_eV": 4.6, "bare_electron_affinity_eV": 0.78}, "fit": "2 cells of LaCuO₂(11-20) on 2 of LiTaO₃(11-20), with [2-201] along [2-201], in 81.2 Å² and 240 atoms; the film is strained by +4.8% and +3.6% in the plane and −3.3% along its normal", "values": {"valence_offset_eV": 2.1, "conduction_offset_eV": 0.67, "work_of_separation_J_per_m2": 1.23, "shortest_distance_across_A": 1.98, "interface_dipole_eV": -1.81, "alignment": "staggered (type II), with the lower conduction edge in LiTaO₃ and the higher valence edge in LaCuO₂"}, "standard_errors": {"work_of_separation_J_per_m2": 0.02, "valence_offset_eV": 0.18, "conduction_offset_eV": 0.18, "interface_dipole_eV": 0.09}, "definitions": {"valence_offset_eV": "The film's valence edge less the substrate's.", "conduction_offset_eV": "The film's conduction edge less the substrate's.", "work_of_separation_J_per_m2": "The energy to part the interface into two relaxed slabs, with the film still strained.", "shortest_distance_across_A": "The shortest distance between an atom of the substrate and one of the film.", "interface_dipole_eV": "How far joining raises the film's levels against the substrate's, from where a common vacuum level puts them.", "standard_errors": "Rough allowances for tied endings, a field in a slab, charge in r²SCAN's bands or a semimetal's gap on the k-mesh. They aren't statistical, and leave out the method's own error."}, "search": ["the learned potential PET-MAD, with D3's dispersion, relaxed 32 placings of 2 pairs of endings, and has a work of separation of 1.32 J/m² for this one", "LiTaO₃ ends, before relaxing and in one cell of its face, in O₂, O at 0.3 Å, Li₂Ta₂ at 1.0 Å, O₂ at 1.8 Å", "LaCuO₂ ends, before relaxing and in one cell of its face, in LaCuO₂, LaCuO₂ at 1.9 Å"], "other_endings": ["in the same DFT with LiTaO₃ ending in O, O at 0.7 Å, O at 1.0 Å, Li₂Ta₂ at 1.6 Å (the cut goes through a plane of O₃, and leaves it partly filled, with O), which ranks 0.02 J/m² behind: valence offset +2.46 eV, conduction offset +1.04 eV, dipole −1.99 eV and work of separation 1.20 J/m², with a bare ionisation energy of 9.05 eV for LiTaO₃ and O–Ta nearest across (its joined cell's furthest atom, of O, moved 1.34 Å; less sure, for a rearranged joined cell)", "another pair of endings ties with the first, in this ranking or in the potential's alone, so its values could have come first"], "bonding": "shortest distance across 1.98 Å (O–Ta, the film's atom first); contacts within 1.17 times their covalent radii and 0.7 Å of both atoms' shortest: O–Ta 2.5 per nm² at 1.98–2.01 Å, O–Li 3.7 per nm² at 2.01–2.10 Å, La–O 7.4 per nm² at 2.32–2.74 Å, Cu–Li 2.5 per nm² at 2.61 Å, La–Li 1.2 per nm² at 2.88 Å", "structure": {"cell_A": [[0.66, 7.446, 0.0], [-10.907, 0.0, 0.0], [0.0, 0.0, 51.2]], "symbols": "O O O Li Li Ta Ta O O O O O O Li Li Ta Ta O O O O O O Li Li Ta Ta O O O O O O Li Li Ta Ta O O O O O O Li Li Ta Ta O O O O O O Li Li Ta Ta O O O O O O Li Li Ta Ta O O O O O O Li Li Ta Ta O O O O O O Li Li Ta Ta O O O O O O Li Li Ta Ta O O O O O O Li Li Ta Ta O O O O O O Li Li Ta Ta O O O O O O Li Li Ta Ta O O O O O O Li Li Ta Ta O O O O O O Li Li Ta Ta O O O O O O Li Li Ta Ta O O O La Cu O O La Cu O O La Cu O O La Cu O O La Cu O O La Cu O O La Cu O O La Cu O O La Cu O O La Cu O O La Cu O O La Cu O O La Cu O O La Cu O O La Cu O O La Cu O O La Cu O O La Cu O O La Cu O O La Cu O O", "substrate_atoms": 160, "positions_from_the_learned_potential_A": [[-3.99, 1.0, 6.86], [-1.77, 5.32, 6.97], [0.12, 3.39, 7.09], [-2.83, 3.69, 7.56], [-2.16, 7.17, 7.55], [-0.21, 5.17, 7.88], [0.04, 1.57, 7.77], [-0.01, 7.13, 7.92], [-1.95, 2.04, 8.63], [-3.79, 4.83, 8.8], [-0.98, 4.71, 9.51], [-4.7, 1.89, 9.46], [-2.55, 7.15, 9.67], [-5.28, 0.11, 10.48], [-5.02, 3.65, 10.42], [-2.8, 1.63, 10.25], [-2.69, 5.36, 10.33], [-2.95, 3.41, 10.97], [-4.39, 5.75, 11.27], [-1.36, 1.02, 11.31], [-4.13, 1.06, 11.89], [-1.67, 5.69, 11.99], [-0.22, 3.43, 12.25], [-2.36, 3.74, 12.9], [-2.69, 0.02, 12.9], [0.13, 5.35, 12.9], [-0.2, 1.63, 12.9], [0.12, 7.15, 13.56], [-2.01, 1.98, 13.81], [-3.79, 4.75, 13.9], [-1.07, 4.75, 14.47], [-4.74, 1.98, 14.55], [-2.61, 7.15, 14.81], [-5.42, 0.02, 15.46], [-5.09, 3.74, 15.46], [-2.92, 1.63, 15.46], [-2.59, 5.35, 15.46], [-2.94, 3.43, 16.11], [-4.41, 5.71, 16.37], [-1.4, 1.03, 16.45], [-4.12, 1.03, 17.02], [-1.68, 5.71, 17.11], [-0.22, 3.43, 17.36], [-2.36, 3.74, 18.02], [-2.69, 0.02, 18.02], [0.13, 5.35, 18.02], [-0.2, 1.63, 18.02], [0.12, 7.15, 18.67], [-2.01, 1.98, 18.93], [-3.79, 4.75, 19.01], [-1.07, 4.75, 19.58], [-4.74, 1.98, 19.66], [-2.61, 7.15, 19.92], [-5.42, 0.02, 20.57], [-5.09, 3.74, 20.57], [-2.92, 1.63, 20.57], [-2.59, 5.35, 20.57], [-2.94, 3.43, 21.23], [-4.45, 5.69, 21.52], [-1.42, 1.08, 21.63], [-4.09, 0.99, 22.14], [-1.68, 5.74, 22.22], [-0.24, 3.43, 22.53], [-2.3, 3.58, 23.03], [-2.6, 0.12, 23.17], [0.12, 5.36, 23.08], [-0.18, 1.62, 23.25], [0.12, 7.16, 23.78], [-1.98, 1.97, 24.17], [-3.71, 4.69, 23.93], [-1.01, 4.85, 24.72], [-4.65, 1.78, 24.79], [-2.27, 7.1, 25.38], [-5.45, 0.13, 25.47], [-5.67, 4.49, 26.66], [-2.85, 1.62, 25.93], [-2.8, 5.2, 25.45], [-2.72, 3.55, 26.43], [-4.35, 5.85, 26.33], [-1.26, 1.19, 26.78], [-9.45, 1.0, 6.86], [-7.22, 5.32, 6.97], [-5.33, 3.39, 7.09], [-8.28, 3.69, 7.56], [-7.62, 7.17, 7.55], [-5.66, 5.17, 7.88], [-5.41, 1.57, 7.77], [-5.47, 7.13, 7.92], [-7.4, 2.04, 8.63], [-9.25, 4.83, 8.8], [-6.44, 4.71, 9.51], [-10.16, 1.89, 9.46], [-8.0, 7.15, 9.67], [-10.73, 0.11, 10.48], [-10.47, 3.65, 10.42], [-8.25, 1.63, 10.25], [-8.14, 5.36, 10.33], [-8.4, 3.41, 10.97], [-9.84, 5.75, 11.27], [-6.81, 1.02, 11.31], [-9.58, 1.06, 11.89], [-7.13, 5.69, 11.99], [-5.67, 3.43, 12.25], [-7.82, 3.74, 12.9], [-8.15, 0.02, 12.9], [-5.32, 5.35, 12.9], [-5.65, 1.63, 12.9], [-5.34, 7.15, 13.56], [-7.46, 1.98, 13.81], [-9.25, 4.75, 13.9], [-6.52, 4.75, 14.47], [-10.19, 1.98, 14.55], [-8.07, 7.15, 14.81], [-10.87, 0.02, 15.46], [-10.54, 3.74, 15.46], [-8.38, 1.63, 15.46], [-8.05, 5.35, 15.46], [-8.4, 3.43, 16.11], [-9.86, 5.71, 16.37], [-6.85, 1.03, 16.45], [-9.58, 1.03, 17.02], [-7.13, 5.71, 17.11], [-5.67, 3.43, 17.36], [-7.82, 3.74, 18.02], [-8.15, 0.02, 18.02], [-5.32, 5.35, 18.02], [-5.65, 1.63, 18.02], [-5.34, 7.15, 18.67], [-7.46, 1.98, 18.93], [-9.25, 4.75, 19.01], [-6.52, 4.75, 19.58], [-10.19, 1.98, 19.66], [-8.07, 7.15, 19.92], [-10.87, 0.02, 20.57], [-10.54, 3.74, 20.57], [-8.38, 1.63, 20.57], [-8.05, 5.35, 20.57], [-8.4, 3.43, 21.23], [-9.86, 5.72, 21.46], [-6.85, 1.04, 21.59], [-9.58, 1.06, 22.19], [-7.17, 5.69, 22.25], [-5.64, 3.42, 22.49], [-7.88, 3.8, 23.14], [-8.16, 0.01, 23.07], [-5.44, 5.34, 23.13], [-5.55, 1.62, 23.12], [-5.38, 7.15, 23.75], [-7.41, 2.06, 23.97], [-9.26, 4.78, 24.11], [-6.59, 4.8, 24.75], [-10.17, 2.02, 24.89], [-8.15, 7.21, 25.15], [-0.2, 6.91, 25.69], [-10.41, 3.9, 25.34], [-8.19, 1.62, 25.56], [-8.17, 5.41, 25.82], [-8.47, 3.29, 26.46], [-7.18, 5.71, 27.35], [-6.84, 0.95, 26.62], [-2.48, 0.92, 44.34], [-2.15, 4.65, 44.13], [-8.64, 2.6, 44.21], [-1.46, 2.97, 44.21], [-4.71, 6.51, 42.74], [-5.04, 2.79, 42.62], [-6.05, 4.31, 42.67], [-4.03, 1.27, 42.67], [-7.6, 4.65, 40.75], [-2.15, 4.66, 40.82], [-8.92, 2.51, 40.8], [-1.16, 3.08, 40.79], [-4.71, 6.52, 38.96], [-5.04, 2.79, 38.96], [-6.04, 4.35, 38.97], [-4.04, 1.24, 38.96], [-7.6, 4.65, 37.11], [-2.15, 4.66, 37.11], [-8.93, 2.48, 37.11], [-1.15, 3.1, 37.11], [-4.71, 6.52, 35.26], [-5.04, 2.79, 35.26], [-6.04, 4.35, 35.26], [-4.04, 1.24, 35.26], [-7.6, 4.65, 33.41], [-2.15, 4.66, 33.41], [-8.93, 2.48, 33.41], [-1.15, 3.1, 33.41], [-4.65, 6.37, 31.61], [-4.98, 2.73, 31.5], [-6.0, 4.27, 31.64], [-3.97, 1.18, 31.47], [-7.43, 4.61, 29.66], [-2.16, 4.69, 29.7], [-8.88, 2.65, 29.67], [-1.17, 3.14, 29.67], [-5.04, 6.93, 28.23], [-4.6, 2.8, 28.38], [-5.38, 4.39, 28.66], [-3.9, 1.25, 27.63], [-7.6, 4.64, 44.34], [-7.93, 0.93, 44.13], [-2.86, 6.32, 44.21], [-6.58, 6.69, 44.21], [-10.5, 2.79, 42.74], [-10.16, 6.51, 42.62], [-0.93, 0.59, 42.67], [-9.15, 4.99, 42.67], [-2.48, 0.93, 40.75], [-7.93, 0.93, 40.82], [-3.13, 6.23, 40.8], [-6.29, 6.81, 40.79], [-10.49, 2.79, 38.96], [-10.16, 6.52, 38.96], [-0.92, 0.62, 38.97], [-9.16, 4.96, 38.96], [-2.48, 0.93, 37.11], [-7.93, 0.93, 37.11], [-3.15, 6.21, 37.11], [-6.27, 6.82, 37.11], [-10.49, 2.79, 35.26], [-10.16, 6.52, 35.26], [-0.92, 0.62, 35.26], [-9.16, 4.96, 35.26], [-2.48, 0.93, 33.41], [-7.93, 0.93, 33.41], [-3.15, 6.21, 33.41], [-6.27, 6.82, 33.41], [-10.47, 2.77, 31.56], [-10.15, 6.48, 31.64], [-0.91, 0.59, 31.72], [-9.17, 4.92, 31.58], [-2.29, 0.75, 29.68], [-8.04, 1.04, 29.97], [-3.07, 6.29, 29.7], [-6.47, 6.9, 30.09], [-10.6, 2.57, 27.99], [-10.02, 6.64, 28.07], [0.05, 0.63, 29.11], [-9.97, 5.46, 26.68]], "relaxed_positions_A": [[-3.99, 1.0, 6.86], [-1.77, 5.32, 6.97], [0.12, 3.39, 7.09], [-2.83, 3.69, 7.56], [-2.16, 7.17, 7.55], [-0.21, 5.17, 7.88], [0.04, 1.57, 7.77], [-0.01, 7.13, 7.92], [-1.95, 2.04, 8.63], [-3.79, 4.83, 8.8], [-0.98, 4.71, 9.51], [-4.7, 1.89, 9.46], [-2.55, 7.15, 9.67], [-5.28, 0.11, 10.48], [-5.02, 3.65, 10.42], [-2.8, 1.63, 10.25], [-2.69, 5.36, 10.33], [-2.95, 3.41, 10.97], [-4.39, 5.75, 11.27], [-1.36, 1.02, 11.31], [-4.13, 1.06, 11.89], [-1.67, 5.69, 11.99], [-0.22, 3.43, 12.25], [-2.36, 3.74, 12.9], [-2.69, 0.02, 12.9], [0.13, 5.35, 12.9], [-0.2, 1.63, 12.9], [0.12, 7.15, 13.56], [-2.01, 1.98, 13.81], [-3.79, 4.75, 13.9], [-1.07, 4.75, 14.47], [-4.74, 1.98, 14.55], [-2.61, 7.15, 14.81], [-5.42, 0.02, 15.46], [-5.09, 3.74, 15.46], [-2.92, 1.63, 15.46], [-2.59, 5.35, 15.46], [-2.94, 3.43, 16.11], [-4.41, 5.71, 16.37], [-1.4, 1.03, 16.45], [-4.12, 1.03, 17.02], [-1.68, 5.71, 17.11], [-0.22, 3.43, 17.36], [-2.36, 3.74, 18.02], [-2.69, 0.02, 18.02], [0.13, 5.35, 18.02], [-0.2, 1.63, 18.02], [0.12, 7.15, 18.67], [-2.01, 1.98, 18.93], [-3.79, 4.75, 19.01], [-1.07, 4.75, 19.58], [-4.74, 1.98, 19.66], [-2.61, 7.15, 19.92], [-5.42, 0.02, 20.57], [-5.09, 3.74, 20.57], [-2.92, 1.63, 20.57], [-2.59, 5.35, 20.57], [-2.94, 3.43, 21.23], [-4.44, 5.69, 21.51], [-1.41, 1.08, 21.6], [-4.09, 0.99, 22.13], [-1.67, 5.74, 22.2], [-0.23, 3.43, 22.51], [-2.29, 3.6, 23.04], [-2.6, 0.12, 23.18], [0.13, 5.35, 23.09], [-0.18, 1.63, 23.24], [0.13, 7.16, 23.76], [-1.96, 1.97, 24.15], [-3.7, 4.7, 23.93], [-1.01, 4.85, 24.69], [-4.63, 1.79, 24.78], [-2.26, 7.11, 25.38], [-5.45, 0.13, 25.48], [-5.68, 4.49, 26.68], [-2.82, 1.62, 25.95], [-2.79, 5.2, 25.47], [-2.68, 3.55, 26.43], [-4.35, 5.84, 26.32], [-1.21, 1.21, 26.73], [-9.45, 1.0, 6.86], [-7.22, 5.32, 6.97], [-5.33, 3.39, 7.09], [-8.28, 3.69, 7.56], [-7.62, 7.17, 7.55], [-5.66, 5.17, 7.88], [-5.41, 1.57, 7.77], [-5.47, 7.13, 7.92], [-7.4, 2.04, 8.63], [-9.25, 4.83, 8.8], [-6.44, 4.71, 9.51], [-10.16, 1.89, 9.46], [-8.0, 7.15, 9.67], [-10.73, 0.11, 10.48], [-10.47, 3.65, 10.42], [-8.25, 1.63, 10.25], [-8.14, 5.36, 10.33], [-8.4, 3.41, 10.97], [-9.84, 5.75, 11.27], [-6.81, 1.02, 11.31], [-9.58, 1.06, 11.89], [-7.13, 5.69, 11.99], [-5.67, 3.43, 12.25], [-7.82, 3.74, 12.9], [-8.15, 0.02, 12.9], [-5.32, 5.35, 12.9], [-5.65, 1.63, 12.9], [-5.34, 7.15, 13.56], [-7.46, 1.98, 13.81], [-9.25, 4.75, 13.9], [-6.52, 4.75, 14.47], [-10.19, 1.98, 14.55], [-8.07, 7.15, 14.81], [-10.87, 0.02, 15.46], [-10.54, 3.74, 15.46], [-8.38, 1.63, 15.46], [-8.05, 5.35, 15.46], [-8.4, 3.43, 16.11], [-9.86, 5.71, 16.37], [-6.85, 1.03, 16.45], [-9.58, 1.03, 17.02], [-7.13, 5.71, 17.11], [-5.67, 3.43, 17.36], [-7.82, 3.74, 18.02], [-8.15, 0.02, 18.02], [-5.32, 5.35, 18.02], [-5.65, 1.63, 18.02], [-5.34, 7.15, 18.67], [-7.46, 1.98, 18.93], [-9.25, 4.75, 19.01], [-6.52, 4.75, 19.58], [-10.19, 1.98, 19.66], [-8.07, 7.15, 19.92], [-10.87, 0.02, 20.57], [-10.54, 3.74, 20.57], [-8.38, 1.63, 20.57], [-8.05, 5.35, 20.57], [-8.4, 3.43, 21.23], [-9.85, 5.71, 21.45], [-6.84, 1.05, 21.57], [-9.57, 1.06, 22.16], [-7.16, 5.7, 22.24], [-5.64, 3.42, 22.49], [-7.87, 3.78, 23.15], [-8.18, 0.02, 23.08], [-5.43, 5.33, 23.15], [-5.54, 1.63, 23.13], [-5.36, 7.15, 23.74], [-7.4, 2.05, 23.98], [-9.26, 4.77, 24.11], [-6.58, 4.8, 24.74], [-10.14, 2.02, 24.85], [-8.15, 7.2, 25.16], [-0.19, 6.92, 25.67], [-10.42, 3.89, 25.35], [-8.19, 1.62, 25.57], [-8.18, 5.41, 25.84], [-8.49, 3.28, 26.46], [-7.19, 5.69, 27.36], [-6.83, 0.95, 26.61], [-2.47, 0.94, 44.43], [-2.14, 4.67, 44.22], [-8.63, 2.62, 44.31], [-1.45, 2.99, 44.3], [-4.71, 6.53, 42.83], [-5.03, 2.81, 42.72], [-6.05, 4.33, 42.76], [-4.02, 1.29, 42.77], [-7.6, 4.68, 40.85], [-2.14, 4.68, 40.92], [-8.91, 2.53, 40.89], [-1.16, 3.1, 40.89], [-4.7, 6.54, 39.06], [-5.03, 2.82, 39.06], [-6.03, 4.37, 39.06], [-4.03, 1.26, 39.06], [-7.59, 4.68, 37.21], [-2.14, 4.68, 37.2], [-8.92, 2.51, 37.21], [-1.14, 3.12, 37.2], [-4.7, 6.54, 35.35], [-5.03, 2.82, 35.35], [-6.03, 4.37, 35.36], [-4.03, 1.26, 35.35], [-7.59, 4.68, 33.5], [-2.14, 4.68, 33.5], [-8.92, 2.51, 33.5], [-1.14, 3.12, 33.5], [-4.65, 6.41, 31.7], [-4.98, 2.74, 31.56], [-5.99, 4.29, 31.69], [-3.98, 1.19, 31.55], [-7.41, 4.6, 29.74], [-2.18, 4.71, 29.73], [-8.9, 2.66, 29.72], [-1.19, 3.15, 29.72], [-5.02, 6.91, 28.27], [-4.59, 2.81, 28.36], [-5.36, 4.4, 28.67], [-3.87, 1.25, 27.62], [-7.59, 4.66, 44.43], [-7.93, 0.95, 44.22], [-2.85, 6.34, 44.31], [-6.57, 6.71, 44.3], [-10.49, 2.81, 42.83], [-10.15, 6.54, 42.72], [-0.92, 0.61, 42.76], [-9.14, 5.01, 42.77], [-2.47, 0.95, 40.85], [-7.92, 0.96, 40.92], [-3.13, 6.25, 40.89], [-6.28, 6.83, 40.89], [-10.49, 2.81, 39.06], [-10.15, 6.54, 39.06], [-0.91, 0.65, 39.06], [-9.15, 4.98, 39.06], [-2.47, 0.95, 37.21], [-7.92, 0.95, 37.2], [-3.14, 6.23, 37.21], [-6.26, 6.85, 37.2], [-10.49, 2.81, 35.35], [-10.15, 6.54, 35.35], [-0.91, 0.65, 35.36], [-9.15, 4.98, 35.35], [-2.47, 0.95, 33.5], [-7.92, 0.95, 33.5], [-3.14, 6.23, 33.5], [-6.26, 6.85, 33.5], [-10.47, 2.82, 31.66], [-10.13, 6.51, 31.69], [-0.9, 0.62, 31.77], [-9.15, 4.95, 31.63], [-2.3, 0.78, 29.78], [-8.04, 1.05, 29.97], [-3.1, 6.31, 29.74], [-6.46, 6.92, 30.11], [-10.6, 2.6, 28.06], [-10.04, 6.65, 28.04], [-0.0, 0.62, 29.1], [-9.98, 5.45, 26.66]], "largest_force_eV_per_A": 0.058}, "notes_on_the_results": {"warnings": ["In the slab of LaCuO₂, the elements' potentials have shifted from the bulk's by amounts that differ by 0.61 eV, and their mean places its edges.", "The joined cell has rearranged, moving an atom of O in LiTaO₃ by 2.8 Å and an atom of O in LaCuO₂ by 1.6 Å, and another search could end elsewhere.", "Alone, the slab of LiTaO₃ has rearranged, moving an atom of Li by 3.6 Å. Its bare levels are that slab's, and the work is measured against it."]}, "run_times": ["structure search with the learned potential PET-MAD and D3 (240 atoms): 799 s on 16 vCPUs (Intel Xeon).", "r²SCAN+rVV10 potentials and edges of a bulk crystal in our DFT code, 2 runs (4 to 10 atoms): 9 to 17 s each on 16 vCPUs (Intel Xeon).", "HSE06 band edges of a bulk crystal in our DFT code, 2 runs (4 to 10 atoms): 7 to 10 s each on 16 vCPUs (AMD EPYC).", "r²SCAN+rVV10 relaxation of a slab in our DFT code, 5 runs (80 to 240 atoms): 94 to 1,274 s each on 16 vCPUs (Intel Xeon).", "r²SCAN+rVV10 single point of a slab in our DFT code, 5 runs (80 to 240 atoms): 115 to 741 s each on 16 vCPUs (Intel Xeon)."]}